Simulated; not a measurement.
{"film": "amorphous In–Ga–Sn oxide (In:Ga:Sn = 4:1:1)", "defect": "one H in an oxygen vacancy", "series": "Single H atoms in oxygen vacancies in amorphous In–Ga–Sn oxide (In:Ga:Sn = 4:1:1), from site to site", "method": "Plane-wave PAW DFT in our DFT code, at the one k-point (¼, ¼, ¼) and at the film's own fixed lattice. r²SCAN found the structures, with the middle of a smooth cutoff at 330 eV in the searches and then at 540 eV. HSE06, DD-PBE0 and HISS are single points at those structures, at 510 eV. DD-PBE0 has 1/ε∞ = 0.254 of exact exchange, by the film's calculated ε∞, and HISS is a double range-separated hybrid. An even number of electrons was relaxed without spin, and then tested for a lower magnetic state in r²SCAN, but in the hybrids only at saddles with a narrow gap. \"HSE06, relaxed\" is no single point, but has each structure converged again in HSE06. At each charge DFT relaxed starting structures about the site, and for a full shell that stayed there a learned potential proposed more. The lowest form at the site was taken, which needn't be the lowest in the cell. Where hops were searched, it then settled, step by step, into any lower minimum that it reaches with its electrons kept, either over less than 0.2 eV or, if that minimum is no hop away, by a way no higher than its lowest hop. Values are for the settled form unless they say otherwise. Only forms with the H on metal were searched, and a hydroxyl beside trapped electrons may lie lower, as one did by 1.1 eV in r²SCAN in a cell of amorphous SnO₂. Further electrons count as the defect's if a metal within 4.2 Å of the H has a good share of them, so their trap may be a new bond beside it. Some starts at −1 moved metals, an O or the H by 1 to 3 Å to make room for one, and how fast such a form arises is unknown. The learned potential followed up only the first round of those starts, and only where that gave a new or lower form. A hop moves an O or H by over 1.5 Å to another site, or changes what an H is bonded to. It keeps any trapped electrons at every minimum and saddle on its way, and in r²SCAN has a barrier back of at least 0.15 eV. Its barrier is r²SCAN's highest saddle over the start, with no zero-point energy or correction for images. Where it has several, those within 0.1 eV of that one were tested too, and some lower ones, as where its prefactor is large. Its rate adds the waiting time over any of them that lengthens the wait by a quarter or more in some method. An untested one may still be the slowest. A rate is along that one way, and counts no time in any minimum but the start. A hop's end may fall further. A single hop may be undone, so these aren't the activation energies of diffusion. Climbing-image nudged elastic bands (NEBs) ran towards the likeliest neighbouring minima. A saddle was sought at each hump, and any that converged was relaxed down both sides, until saddles, or NEBs with no hump, joined the two ends, or a few rounds had run. The lowest hops found are given, with each sort of end in turn. Rates are from harmonic transition-state theory with quantum modes and no thermal expansion, times Skodje and Truhlar's tunnelling factor for a parabolic barrier. A prefactor is one saddle's rate divided by exp(−barrier/kT), so it includes the zero-point energy, which the barrier leaves out. Every method's rate has r²SCAN's prefactor, in which any other mode within 15 cm⁻¹ of zero counts as 15. The modes are the whole cell's, at the lower cutoff. Structures and charges are r²SCAN's. A metal counts as bonded to O and to H within 2.65 and 2.45 Å for In, 2.35 and 2.2 Å for Ga and 2.6 and 2.35 Å for Sn. A bond to O is broken or made if it passes that by 0.15 Å on both sides. Coordinates are in Å from the O, the vacant site, the H or the middle of two H.", "film's_making": "The film is modelled by 6 cubic and periodic cells of 155 atoms, with no surface and no hydrogen of their own. They're fully oxidised (In at +3, Ga at +3, Sn at +4), so no cation dopes them, and they have no carriers. A learned potential cooled each from a melt, at 30 K/ps from 1,900 to 700 K, at no pressure. Its cations began mixed at random, and cells so small can't show whether they would separate. r²SCAN relaxed the cells to zero pressure, though a cube keeps a shear stress, mostly of 1 to 2 GPa, and aged them: it put a vacancy (neutral, and +2) or a proton at each O, or a hydride beside each metal atom, relaxed, undid that and relaxed again, and kept forms that were over 0.04 eV lower with no O–O or metal–metal bond. A wider search can still find lower ones. A sputtered or ALD film isn't made so, and its structure may differ.", "known_errors": "A random sample of defects was repeated, across some tens of amorphous oxides of In or Sn with various other cations. At the same structures, 55 r²SCAN barriers differed in VASP by 0.04 eV (root mean square; 5% of their mean). Against the RPA at the same structures, 227 barriers differed by 14% of their mean in r²SCAN, 8% in HSE06, 7% in DD-PBE0 and 18% in HISS (root mean squares). On average r²SCAN's were 7% lower, and HISS's 7% higher. The following tests are of the same methods in amorphous In–Ga–Zn oxides, and not in this film. At 34 sites r²SCAN's search was repeated with twice the effort and another seed. Of their 50 lowest barriers, 37 stayed within 0.05 eV. The rest moved by a median of 24%, and three several-fold, mostly as the defect began in another form. At the full cutoff and with opposite finite differences, 12 hops' r²SCAN prefactors moved by 0.08 of a decade (root mean square; 20%), but the harmonic approximation itself wasn't tested. Converged again in cells eight times as large, in r²SCAN at the lower cutoff, 61 barriers moved by 0.10 eV (root mean square; 12% of their mean), and most where the defect rearranges the film widely. Nine more had saddles whose filled level lay over r²SCAN's conduction edge or within 0.3 eV of it, and at least four of those ionised. Even with their electrons kept at the defect, the nine fell by 25% on average (17% in HSE06 at those structures), and two by over 75%.", "lab_check": "Nothing that this method gives for defects in this film has been checked against measurements. Against six measured amorphous oxides with Sn or Mg, HSE06's gaps were on average 31% too narrow, and HISS's and DD-PBE0's 12 and 15% off (root mean squares). What follows is of the same method in oxides of In, Ga and Zn alone. We found no measured barrier or rate that is known to be this defect's, so these values are unchecked. Models of films' anneals and transistors' drift that were built on like calculations have missed their tests against measurements.", "cell": {"atoms": "In40 Ga10 Sn10 O95", "side_Å": 12.58, "film's_density_g/cm³": 6.61}, "site": "cell 1, site 82 (InGaSn), an O that was chosen at random, apart from its cell's others", "charges": [{"charge": "+1", "start": {"vacant_O_site_in_the_perfect_film": {"its_metals_(and_how_many_O_each_has)": "Ga at 1.91 Å (4 O), Sn at 2.03 Å (6 O), In at 2.19 Å (6 O)", "Bader_charge_e": -1.29, "electron's_potential_energy_over_the_mean_at_O_eV": -0.02}, "hydrogen_is": "H on metal", "hydrogen": [{"nearest_O_Å": 2.429, "its_metals": "Sn at 1.76 Å (5 O)", "Bader_charge_e": -0.39}]}, "search": "53 relaxations at neighbouring places, 51 NEBs and 59 saddles", "hops": [{"hop": "from H on metal to a hydroxyl", "saddles_on_the_way": 1, "H_moves_Å": [2.31], "film's_change": {"furthest_move": "O by 0.60 Å", "move_over_0.5_Å": "1 O", "bonds_broken": "2 Sn–O"}, "saddle": {"its_unstable_mode_moves_most": "H", "hydrogen": [{"nearest_O_Å": 1.637, "its_metals": "Sn at 1.74 Å (4 O)", "Bader_charge_e": -0.07}], "atoms_within_3.5_Å_of_the_moving_H_xyz": "H 0.00 0.00 0.00; O -0.57 0.63 -1.40; Sn -0.19 0.79 1.54; O -2.43 -0.04 0.79; In 0.87 -0.59 -2.37; O 0.47 2.57 0.67; O 2.21 0.82 -1.63; In -2.47 -0.35 -1.55; O -1.01 -1.95 -2.01; O 1.44 0.29 2.69; In -1.00 2.71 -1.10; Ga -0.01 -3.13 -0.92; Ga -2.36 -1.68 1.62; O -1.44 -2.96 0.61; O 3.00 -1.52 0.26", "imaginary_wavenumber_cm⁻¹": 898}, "end": {"hydrogen_is": "a hydroxyl", "hydrogen": [{"nearest_O_Å": 0.979, "next_O_Å": 2.62, "between_those_O_Å": 2.99, "nearest_O's_metals": "In at 2.18 Å (6 O), In at 2.27 Å (6 O), In at 2.28 Å (6 O)", "Bader_charge_e": 0.5}], "trapped_electrons": {"of_the_highest_filled_level": "Sn with 3 O has 27% (and gains 1.02 e)"}}, "end_over_the_start_eV": {"r²SCAN": -0.38, "HSE06": -0.49, "DD-PBE0": -0.48, "HISS": -0.44, "HSE06, relaxed": -0.49}, "barrier_eV": {"r²SCAN": 0.79, "HSE06": 0.81, "DD-PBE0": 0.82, "HISS": 0.89, "HSE06, relaxed": 0.81}, "barrier's_range_across_methods": {"eV": 0.1, "percent_of_their_mean": 12}, "zero-point_change_eV": -0.04, "rates": {"100 °C": {"prefactor_THz": 120.0, "log10_of_the_rate_per_second": {"r²SCAN": 3.4, "HSE06": 3.1, "DD-PBE0": 3.0, "HISS": 2.1, "HSE06, relaxed": 3.1}, "range_in_decades": 1.3, "H's_rate_over_D's": 2.1}, "250 °C": {"prefactor_THz": 81.0, "log10_of_the_rate_per_second": {"r²SCAN": 6.3, "HSE06": 6.1, "DD-PBE0": 6.0, "HISS": 5.4, "HSE06, relaxed": 6.1}, "range_in_decades": 0.9, "H's_rate_over_D's": 1.7}, "400 °C": {"prefactor_THz": 69.0, "log10_of_the_rate_per_second": {"r²SCAN": 7.9, "HSE06": 7.7, "DD-PBE0": 7.7, "HISS": 7.2, "HSE06, relaxed": 7.7}, "range_in_decades": 0.7, "H's_rate_over_D's": 1.5}}}, {"hop": "from H on metal to a hydroxyl", "saddles_on_the_way": 2, "H_moves_Å": [1.61], "film's_change": {"furthest_move": "Ga by 1.33 Å", "move_over_0.5_Å": "1 Ga, 2 O and 2 In", "bonds_broken": "4 In–O, 2 Ga–O and 2 Sn–O", "bonds_made": "4 In–O and 2 Ga–O"}, "saddle": {"its_unstable_mode_moves_most": "H", "hydrogen": [{"nearest_O_Å": 1.445, "next_O_Å": 2.74, "between_those_O_Å": 3.11, "nearest_O's_metals": "Ga at 1.88 Å (4 O), Ga at 1.96 Å (5 O), In at 2.38 Å (7 O)", "its_metals": "Sn at 1.95 Å (4 O)", "Bader_charge_e": 0.06}], "atoms_within_3.5_Å_of_the_moving_H_xyz": "H 0.00 0.00 0.00; O -0.65 -1.26 -0.29; Sn 0.09 1.93 0.27; Ga -2.16 -0.33 0.36; Ga 0.22 -1.79 -1.96; O -2.36 1.33 -0.42; O -1.90 -0.16 2.12; O 1.77 1.63 1.58; O -0.28 2.00 -2.12; O 1.26 -2.05 1.80; O -0.75 -0.53 -3.07; O 1.34 -2.89 -0.80; In 1.61 -0.23 2.89; In 2.77 -1.79 0.40; O 3.27 -0.17 -0.77; O -1.03 2.78 1.77; In -0.18 -3.43 0.55", "imaginary_wavenumber_cm⁻¹": 1086}, "end": {"hydrogen_is": "a hydroxyl", "hydrogen": [{"nearest_O_Å": 0.987, "next_O_Å": 1.88, "between_those_O_Å": 2.77, "nearest_O's_metals": "Ga at 1.92 Å (4 O), Ga at 2.08 Å (5 O), In at 2.43 Å (7 O)", "Bader_charge_e": 0.61}], "trapped_electrons": {"of_the_highest_filled_level": "Sn with 3 O has 30% (and gains 0.97 e)"}}, "end_over_the_start_eV": {"r²SCAN": -0.09, "HSE06": -0.27, "DD-PBE0": -0.26, "HISS": -0.26, "HSE06, relaxed": -0.26}, "barrier_eV": {"r²SCAN": 0.9, "HSE06": 0.88, "DD-PBE0": 0.9, "HISS": 0.99, "HSE06, relaxed": 0.89}, "barrier's_range_across_methods": {"eV": 0.11, "percent_of_their_mean": 12}, "zero-point_change_eV": -0.06, "rates": {"100 °C": {"prefactor_THz": 200.0, "log10_of_the_rate_per_second": {"r²SCAN": 2.2, "HSE06": 2.4, "DD-PBE0": 2.2, "HISS": 0.9, "HSE06, relaxed": 2.2}, "range_in_decades": 1.5, "H's_rate_over_D's": 2.9}, "250 °C": {"prefactor_THz": 91.0, "log10_of_the_rate_per_second": {"r²SCAN": 5.3, "HSE06": 5.5, "DD-PBE0": 5.3, "HISS": 4.4, "HSE06, relaxed": 5.4}, "range_in_decades": 1.1, "H's_rate_over_D's": 2.0}, "400 °C": {"prefactor_THz": 66.0, "log10_of_the_rate_per_second": {"r²SCAN": 7.1, "HSE06": 7.2, "DD-PBE0": 7.1, "HISS": 6.4, "HSE06, relaxed": 7.1}, "range_in_decades": 0.9, "H's_rate_over_D's": 1.7}}}, {"hop": "from H on metal to a hydroxyl", "saddles_on_the_way": 1, "H_moves_Å": [2.87], "film's_change": {"furthest_move": "O by 0.47 Å", "bonds_broken": "1 In–O", "bonds_made": "1 In–O"}, "saddle": {"its_unstable_mode_moves_most": "H", "hydrogen": [{"nearest_O_Å": 1.514, "its_metals": "Sn at 1.94 Å (5 O), Ga at 2.08 Å (4 O)", "Bader_charge_e": -0.05}], "atoms_within_3.5_Å_of_the_moving_H_xyz": "H 0.00 0.00 0.00; O -1.07 -0.73 0.78; Sn 0.55 1.53 -1.06; Ga -1.65 -0.83 -0.97; O -0.56 2.44 0.41; O -1.83 0.83 -1.73; O 2.36 1.24 0.07; In 2.21 -0.62 1.41; O -0.70 -2.09 -1.95; O 0.78 -1.07 2.78; O 1.82 -2.47 0.37; In -0.70 -2.41 2.41", "imaginary_wavenumber_cm⁻¹": 1137}, "end": {"hydrogen_is": "a hydroxyl", "hydrogen": [{"nearest_O_Å": 0.995, "next_O_Å": 1.73, "between_those_O_Å": 2.68, "nearest_O's_metals": "Ga at 1.87 Å (4 O), In at 2.23 Å (6 O)", "Bader_charge_e": 0.62}], "trapped_electrons": {"of_the_highest_filled_level": "Sn with 4 O has 29% (and gains 0.94 e)"}}, "end_over_the_start_eV": {"r²SCAN": -1.19, "HSE06": -1.29, "DD-PBE0": -1.27, "HISS": -1.19, "HSE06, relaxed": -1.29}, "barrier_eV": {"r²SCAN": 0.95, "HSE06": 1.04, "DD-PBE0": 1.06, "HISS": 1.26, "HSE06, relaxed": 1.04}, "barrier's_range_across_methods": {"eV": 0.31, "percent_of_their_mean": 29}, "zero-point_change_eV": -0.08, "rates": {"100 °C": {"prefactor_THz": 1100.0, "log10_of_the_rate_per_second": {"r²SCAN": 2.2, "HSE06": 1.1, "DD-PBE0": 0.8, "HISS": -2.0, "HSE06, relaxed": 1.0}, "range_in_decades": 4.2, "H's_rate_over_D's": 3.1}, "250 °C": {"prefactor_THz": 420.0, "log10_of_the_rate_per_second": {"r²SCAN": 5.5, "HSE06": 4.7, "DD-PBE0": 4.4, "HISS": 2.5, "HSE06, relaxed": 4.6}, "range_in_decades": 3.0, "H's_rate_over_D's": 2.0}, "400 °C": {"prefactor_THz": 290.0, "log10_of_the_rate_per_second": {"r²SCAN": 7.3, "HSE06": 6.7, "DD-PBE0": 6.5, "HISS": 5.0, "HSE06, relaxed": 6.7}, "range_in_decades": 2.3, "H's_rate_over_D's": 1.7}}}]}], "note_on_the_runs": "A run of rough relaxations has up to four, with the time of all and the steps of the longest.", "run_times": ["rough r²SCAN relaxations of a search, in our DFT code, 18 runs (155 atoms): 430 to 2,177 s each on 4 vCPUs (AMD EPYC, Intel Xeon).", "rough r²SCAN bands, with their saddles and descents, in our DFT code, 51 runs (155 atoms): 182 to 7,290 s each on 4 vCPUs (AMD EPYC, AMD EPYC 9755, Intel Xeon).", "r²SCAN saddle search and single point, in our DFT code, 3 runs (155 atoms): 173 to 346 s each on 8 vCPUs (AMD EPYC, AMD EPYC 9755, Intel Xeon).", "single points in HSE06, DD-PBE0, HISS, with the search for lower states, in our DFT code, 6 runs (155 atoms): 38 to 47 s each on one H100.", "HSE06 saddle search and single point, in our DFT code, 3 runs (155 atoms): 29 to 30 s each on one H100.", "r²SCAN relaxation and single point, in our DFT code, 3 runs (155 atoms): 182 to 219 s each on 8 vCPUs (Intel Xeon).", "HSE06 relaxation and single point, in our DFT code, 3 runs (155 atoms): 23 to 27 s each on one H100.", "the whole cell's rough r²SCAN force constants, by finite differences, in our DFT code, 4 runs (155 atoms): 140 to 155 s each on one H100."]}